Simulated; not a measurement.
{"formula": "Fr5TlBr6", "space_group": "C2/m", "property": "Bader charges", "method": {"name": "r²SCAN+rVV10, with Bader's analysis of the density", "program": "our DFT code", "known_error": "In our tests on over 100 crystals, our DFT code's and VASP's mean charges of an element differed by 0.01 e in the median, and by about 0.3 e at most, in perchlorates, where our DFT code's match a calculation with all the electrons."}, "notes": ["A Bader charge is not an oxidation state: in a salt it's usually smaller, and in an alloy it also counts how the atoms share the space.", "Our own script averages the atoms' charges, and gives any maximum of the density on a bond between two like atoms of a non-metal or metalloid to those atoms.", "The values leave out spin–orbit coupling.", "The remaining notes are on the crystal's structure and ground state.", "Nearly all the compounds of Fr from which the hull is built are copies of like elements' compounds, so a missing competing phase is likelier than usual.", "Without spin–orbit coupling, the gap in r²SCAN+rVV10 of a halide of Tl or Pb is typically about 10% too narrow."], "values": {"mean_charges_e": {"Fr": 0.84, "Tl": 0.69, "Br": -0.81}, "mean_basin_volumes_Å3": {"Fr": 45.8, "Tl": 35.9, "Br": 46.8}}, "structure": {"cell": {"a": 8.871, "b": 15.328, "c": 8.846, "beta": 109.53}, "sites": [["Fr", "2a", 0, 0, 0], ["Fr", "4g", 0, 0.3272, 0], ["Fr", "4h", 0, 0.1645, 0.5], ["Tl", "2d", 0, 0.5, 0.5], ["Br", "4i", 0.2697, 0, 0.7443], ["Br", "8j", 0.2343, 0.3434, 0.7359]], "relaxed_in": "r²SCAN+rVV10", "starting_structure": "a guess, made by putting other elements into another crystal's structure, with its cell estimated from like compounds, by learned potentials and a fit to DFT's volumes"}, "ground_state": {"method": "r²SCAN+rVV10", "program": "our DFT code", "energy_above_hull_meV_per_atom": 60, "magnetic_order": "none"}, "notes_on_the_results": {"notes": ["The basins leave out 4% of the cell, where the density is under 0.001 electrons per bohr³."]}, "run_times": {"this_property": ["Our DFT code, r²SCAN+rVV10 single point with Bader charges (12 atoms, 80 k-points): 27 s on 16 vCPUs (Intel Xeon)."]}}